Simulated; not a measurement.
{"property": "cleavage with guests", "host": "NiAl", "host_structure": "B2", "plane": "(1 1 0)", "guest": "Mo on Ni sites", "coverage": "2.16 per nm², which is 1 in 4 of the plane's own cells", "series": ["The cleavage of B2 NiAl on (1 1 0), with guests on Ni sites, 1 in 4 cells", "The cleavage of B2 NiAl on (1 1 0), with Mo on Ni sites"], "definition": "The guests lie in an ordered sheet at the cut. The work of separation is the energy to part the crystal at a cut, per unit area, and so is the sum of the two new faces' energies. The rigid one moves the two sides apart with no atom relaxed, and the traction is its slope with the opening. The relaxed work's change for each guest is the guest's energy on the new face less that in the crystal, which is the segregation energy in Rice and Wang's theory of embrittlement. A negative one weakens the crystal. The number of guests is fixed, as in a fast fracture, and every cell is neutral. The relaxed work takes them from their lowest form in the crystal to their lowest on a face, and the rigid one parts the crystal as it has relaxed around them. The rigid values are those of one cut. The cut one layer further along, or one that leaves the guests on the other half, can be weaker. Other defects of the same atoms in the crystal, such as an interstitial guest beside a vacancy, weren't searched, and may be lower. The z axis is the plane's normal, so a slab's upper face is (1 1 0).", "method": "r²SCAN in VASP 6.6.1 (a patched build), on 56 sites that are 14.2 Å thick, in a cell of 7.01 × 7.01 Å at 71°, with about 12.5 Å of vacuum once they're apart. The learned potential PET-MAD ranked the plane's cuts, of which r²SCAN's lowest was taken, and searched the clean faces for a reconstruction in this cell. It then relaxed the guest from the faces' outermost Ni sites, and from each sort of Ni site in the crystal, in 22 relaxations. r²SCAN relaxed the lowest forms, and every value and structure here is DFT's. In the crystal the plane's lattice and the cell's lean were held, and its height relaxed on the coarser mesh, so the traction at no opening isn't quite zero. Moments were tried with the guest in the crystal and on a face. In the guest's relaxations, the host's own atoms were given moments only on a face whose clean form has some. Proposed forms in which a layer peels off were left out, since in a metastable crystal they begin another phase. So were clean faces on which the search's heat or hard shakes had put an atom on another element's site, or sunk one metal below another, which takes diffusion. The slab's middle, with 8 of its atoms, was held as in the crystal. The rest was relaxed on 15 k-points, and the energy is on 36 k-points, with Methfessel–Paxton smearing of 0.2 eV and, where its faces differ, a dipole correction. A relaxation had that only if the slab has a gap and its two vacuum levels differ by over 1 eV. The closed cell has the same points in the plane, and its cut was opened by lengthening its third vector, with fewer points along that as it opens, which can move the curve's tail by up to 3% of the work. All values are from plane waves to 600 eV and the PAW datasets Ni_sv_GW, Al and Mo_sv_GW. Stresses were corrected for the basis's Pulay stress. Moments, parallel on each face, were tried on any d elements among the atoms that lose bonds. A magnetic state is given if it's over 4 meV lower, so where moments are just setting in, a traction can be too high by a few per cent of the peak. PBEsol, RPBE and r²SCAN+rVV10 repeated the key energies, and the traction at r²SCAN's peak, as single points on its structures, strained to their own lattices, but for r²SCAN+rVV10, which is on r²SCAN's. The other functionals had the starting moments of r²SCAN's magnetic states, and tried no others. Bader's charges are from critic2. Neighbours are listed out to 3.02 Å, or to 1.22 times the nearest one's distance if that is more, and gaps are those on the k-mesh. There is no spin–orbit coupling, zero-point motion or temperature.", "known_errors": "Values of this sort haven't been checked against measurements. In a few tests, a finer k-mesh, a thicker slab or single points in a second code, our DFT code, moved a guest's change in the relaxed work by about 0.01 eV, or under 1% of its cell's work. A harder search of 9 random cases moved none by over 0.01 eV. Those forms are included, but a face, or a guest on a site, may have a lower one too. The changes in the rigid work and the traction depend far more on the guest's form, and on how it lies to the cut: with N in AlN, two equally low forms give the first as 0.0 and −1.0 eV. ", "change_in_the_relaxed_work_eV_per_guest": {"r2SCAN": -0.13, "PBEsol": -0.06, "RPBE": -0.03, "r2SCAN+rVV10": -0.1}, "agreement_on_that_change": "A method is within 0.03 eV of zero, so the sign is unsure. The methods span 0.1 eV, or 125% of their mean size.", "change_in_the_relaxed_work_percent": {"r2SCAN": -1.2, "PBEsol": -0.6, "RPBE": -0.3, "r2SCAN+rVV10": -0.9}, "change_in_the_rigid_work_eV_per_guest": {"r2SCAN": -0.07, "PBEsol": 0.0, "RPBE": 0.02, "r2SCAN+rVV10": -0.06}, "change_in_the_peak_traction_percent": {"r2SCAN": 0.3, "PBEsol": 1.0, "RPBE": 1.7, "r2SCAN+rVV10": 0.3}, "agreement_on_the_traction's_change": "A method is within 1.5 percentage points of zero, so the sign is unsure. The methods span 1.4 percentage points, or 170% of their mean size.", "relaxed_work_of_separation_J_per_m2": {"with_guests": {"r2SCAN": 3.51, "PBEsol": 3.6, "RPBE": 2.87, "r2SCAN+rVV10": 4.0}, "clean": {"r2SCAN": 3.55, "PBEsol": 3.62, "RPBE": 2.88, "r2SCAN+rVV10": 4.03}}, "peak_traction_GPa": {"with_guests": {"r2SCAN": 28.1, "PBEsol": 27.3, "RPBE": 23.2, "r2SCAN+rVV10": 29.1}, "clean": {"r2SCAN": 28.0, "PBEsol": 27.0, "RPBE": 22.9, "r2SCAN+rVV10": 29.0}}, "cut": {"bonds_broken_in_the_cell": "16 Ni–Al of 2.48 Å, 8 Ni–Ni of 2.86 Å, 8 Al–Al of 2.86 Å", "outermost_atoms": "4 Ni + 4 Al on both faces", "gap_between_its_atomic_planes_ang": 2.02}, "perfect_crystal_r2SCAN": {"space_group": "Pm-3m (221)", "conventional_cell_to_which_the_indices_refer": {"a_ang": 2.86}, "atoms": [{"element": "Ni", "neighbours_ang": "8 Al at 2.477, 6 Ni at 2.860", "bader_charge_e": -1.86}, {"element": "Al", "neighbours_ang": "8 Ni at 2.477, 6 Al at 2.860", "bader_charge_e": 1.86}]}, "guest_in_the_crystal_r2SCAN": {"distance_from_the_cut's_middle_ang": 1.03, "neighbours_ang": "4 Al at 2.525, 4 Al at 2.546, 6 Ni at 2.898", "bader_charge_e": -2.63, "expansion_along_the_normal_ang": 0.08, "starts_on_the_coarser_mesh": [{"start": "one of the search's", "ended": "as the one given"}], "structure": {"cell_ang": [[5.721, -4.045, 0.0], [5.721, 4.045, 0.0], [0.0, -2.023, 14.243]], "atoms_ang": ["Ni 0.000 2.033 1.050", "Al -1.455 0.000 1.072", "Ni 0.000 4.051 3.017", "Al -1.426 2.029 3.073", "Ni 0.000 6.071 5.088", "Al -1.425 4.042 5.081", "Ni 0.000 8.087 7.121", "Al -1.434 6.068 7.107", "Ni 0.000 10.108 9.192", "Al -1.432 8.098 9.138", "Ni 0.000 12.125 11.158", "Al -1.431 10.113 11.177", "Al -1.459 12.097 13.227", "Ni 2.859 2.024 1.050", "Al 1.455 0.000 1.072", "Ni 2.876 4.045 3.067", "Al 1.426 2.029 3.073", "Ni 2.864 6.065 5.093", "Al 1.425 4.042 5.081", "Ni 2.864 8.094 7.115", "Al 1.434 6.068 7.107", "Ni 2.876 10.114 9.141", "Al 1.432 8.098 9.138", "Ni 2.859 12.134 11.158", "Al 1.431 10.113 11.177", "Ni 2.895 14.158 13.226", "Al 1.459 12.097 13.227", "Ni 5.721 2.011 1.049", "Al 4.290 0.000 1.031", "Ni 5.721 4.040 3.099", "Al 4.289 2.015 3.070", "Ni 5.721 6.061 5.105", "Al 4.287 4.045 5.101", "Ni 5.721 8.098 7.103", "Al 4.296 6.071 7.127", "Ni 5.721 10.119 9.109", "Al 4.295 8.084 9.135", "Ni 5.721 12.148 11.159", "Al 4.266 10.113 11.137", "Ni 5.721 14.158 13.226", "Al 4.261 12.174 13.225", "Ni 8.583 2.024 1.050", "Al 7.152 0.000 1.031", "Ni 8.566 4.045 3.067", "Al 7.153 2.015 3.070", "Ni 8.578 6.065 5.093", "Al 7.155 4.045 5.101", "Ni 8.578 8.094 7.115", "Al 7.146 6.071 7.127", "Ni 8.566 10.114 9.141", "Al 7.147 8.084 9.135", "Ni 8.583 12.134 11.158", "Al 7.176 10.113 11.137", "Ni 8.547 14.158 13.226", "Al 7.180 12.174 13.225", "Mo 0.000 14.158 13.226"]}}, "guest_on_a_face_r2SCAN": {"face": "upper", "height_over_the_host's_outermost_atom_ang": 0.01, "neighbours_ang": "4 Al at 2.560, 2 Al at 2.585, 2 Ni at 2.850, 2 Ni at 2.971", "bader_charge_e": -1.75, "work_function_eV": {"upper_face": 4.76, "lower_face": 4.83}, "starts_on_the_coarser_mesh": [{"start": "one of the search's", "ended": "as the one given"}], "structure": {"cell_ang": [[5.721, -4.045, 0.0], [5.721, 4.045, 0.0], [0.0, 0.0, 24.6]], "atoms_ang": ["Ni 0.000 2.023 6.358", "Al -1.431 0.003 6.166", "Ni 0.000 4.049 8.296", "Al -1.431 2.023 8.257", "Ni 0.000 6.068 10.265", "Al -1.431 4.046 10.302", "Ni 0.000 8.091 12.318", "Al -1.431 6.068 12.318", "Ni 0.000 10.114 14.401", "Al -1.429 8.097 14.340", "Ni 0.000 12.128 16.361", "Al -1.443 10.114 16.382", "Al -1.470 12.063 18.516", "Ni 2.862 2.023 6.352", "Al 1.431 0.003 6.166", "Ni 2.860 4.046 8.295", "Al 1.430 2.023 8.257", "Ni 2.859 6.068 10.271", "Al 1.431 4.046 10.302", "Ni 2.860 8.091 12.318", "Al 1.430 6.068 12.318", "Ni 2.881 10.114 14.370", "Al 1.428 8.097 14.340", "Ni 2.860 12.136 16.341", "Al 1.443 10.114 16.382", "Ni 2.841 14.159 18.304", "Al 1.470 12.063 18.516", "Ni 5.721 2.023 6.352", "Al 4.289 -0.002 6.166", "Ni 5.721 4.043 8.296", "Al 4.289 2.023 8.255", "Ni 5.721 6.068 10.273", "Al 4.290 4.045 10.302", "Ni 5.721 8.091 12.318", "Al 4.290 6.068 12.318", "Ni 5.721 10.114 14.327", "Al 4.292 8.085 14.340", "Ni 5.721 12.145 16.361", "Al 4.304 10.114 16.368", "Ni 5.721 14.159 18.293", "Al 4.251 12.210 18.516", "Ni 8.579 2.023 6.352", "Al 7.152 -0.002 6.166", "Ni 8.581 4.046 8.295", "Al 7.152 2.023 8.255", "Ni 8.582 6.068 10.271", "Al 7.152 4.045 10.302", "Ni 8.581 8.091 12.318", "Al 7.151 6.068 12.318", "Ni 8.560 10.114 14.370", "Al 7.149 8.085 14.340", "Ni 8.581 12.136 16.341", "Al 7.137 10.114 16.368", "Ni 8.601 14.159 18.304", "Al 7.190 12.210 18.516", "Mo 0.000 14.159 18.530"]}}, "clean_slab_r2SCAN": {"work_function_eV": 4.87, "largest_move_from_the_crystal's_sites_ang": 0.11}, "rigid_opening_with_guests_r2SCAN": {"columns": ["opening_ang", "energy_J_per_m2", "traction_GPa"], "rows": ["0 | 0.0 | -0.35", "0.25 | 0.318 | 22.0", "0.45 | 0.83 | 27.8", "0.53 | 1.056 | 28.1", "0.65 | 1.392 | 27.4", "0.9 | 2.033 | 23.1", "1.4 | 2.907 | 12.4", "2.2 | 3.47 | 3.47", "apart | 3.719 | –"]}, "rigid_opening_clean_r2SCAN": {"columns": ["opening_ang", "energy_J_per_m2", "traction_GPa"], "rows": ["0 | 0.0 | 0.17", "0.25 | 0.322 | 21.9", "0.45 | 0.831 | 27.7", "0.52 | 1.025 | 28.0", "0.65 | 1.386 | 27.3", "0.9 | 2.027 | 23.4", "1.4 | 2.935 | 13.7", "2.2 | 3.5 | 3.41", "apart | 3.744 | –"]}, "run_times": ["r²SCAN relaxation of the crystal, in VASP (2 atoms): 230 s on 16 vCPUs (AMD EPYC).", "a search of cuts and their faces on the learned potential PET-MAD (14 atoms): 77 s on 16 vCPUs (AMD EPYC).", "r²SCAN relaxation of a slab, in VASP (14 atoms): 1,736 s on 16 vCPUs (AMD EPYC).", "r²SCAN trial of moments, in VASP (14 atoms): 523 s on 16 vCPUs (AMD EPYC).", "r²SCAN relaxation of a slab, from a shake, in VASP (14 atoms): 1,610 s on 16 vCPUs (AMD EPYC).", "a search of faces in a wider cell on the learned potential PET-MAD (56 atoms): 253 s on 16 vCPUs (Intel Xeon).", "r²SCAN relaxation of a slab, in VASP, 3 runs (56 atoms): 1,291 to 4,289 s each on 32 vCPUs (AMD EPYC).", "r²SCAN trial of moments, in VASP, 3 runs (56 atoms): 2,394 to 5,514 s each on 32 vCPUs (AMD EPYC, Intel Xeon).", "r²SCAN relaxation of a slab, from a shake, in VASP (56 atoms): 6,139 s on 32 vCPUs (AMD EPYC).", "a search of a guest's sites on the learned potential PET-MAD (56 atoms): 98 s on 16 vCPUs (AMD EPYC).", "r²SCAN single point of the closed cell, in VASP, 3 runs (56 atoms): 1,421 to 3,356 s each on 32 vCPUs (AMD EPYC).", "r²SCAN single point of a slab, in VASP, 4 runs (56 atoms): 3,327 to 11,137 s each on 32 vCPUs (AMD EPYC).", "r²SCAN single point of a partly opened cut, in VASP, 14 runs (56 atoms): 2,129 to 10,158 s each on 32 vCPUs (AMD EPYC, Intel Xeon).", "PBEsol relaxation of the crystal, in VASP (2 atoms): 21 s on 16 vCPUs (AMD EPYC).", "PBEsol single point of the closed cell, in VASP, 2 runs (56 atoms): 2,830 to 3,093 s each on 32 vCPUs (AMD EPYC, Intel Xeon).", "PBEsol single point of a slab, in VASP, 4 runs (56 atoms): 1,531 to 3,640 s each on 32 vCPUs (AMD EPYC, Intel Xeon).", "PBEsol single point of a partly opened cut, in VASP, 2 runs (56 atoms): 1,842 to 1,914 s each on 32 vCPUs (AMD EPYC, Intel Xeon).", "RPBE relaxation of the crystal, in VASP (2 atoms): 35 s on 16 vCPUs (AMD EPYC).", "RPBE single point of the closed cell, in VASP, 2 runs (56 atoms): 1,835 to 3,030 s each on 32 vCPUs (AMD EPYC).", "RPBE single point of a slab, in VASP, 4 runs (56 atoms): 2,106 to 2,871 s each on 32 vCPUs (AMD EPYC, Intel Xeon).", "RPBE single point of a partly opened cut, in VASP, 2 runs (56 atoms): 2,249 to 2,416 s each on 32 vCPUs (AMD EPYC).", "r²SCAN+rVV10 single point of the closed cell, in VASP, 2 runs (56 atoms): 1,613 to 3,049 s each on 32 vCPUs (AMD EPYC, Intel Xeon).", "r²SCAN+rVV10 single point of a slab, in VASP, 4 runs (56 atoms): 2,456 to 5,229 s each on 32 vCPUs (AMD EPYC).", "r²SCAN+rVV10 single point of a partly opened cut, in VASP, 2 runs (56 atoms): 1,802 to 2,231 s each on 32 vCPUs (AMD EPYC).", "r²SCAN relaxation of the crystal with its guest, in VASP (56 atoms): 3,315 s on 32 vCPUs (AMD EPYC)."]}